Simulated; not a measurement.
{"formula": "Hf3PdPt12", "space_group": "P4/mmm", "property": "Bader charges", "method": {"name": "r²SCAN, with Bader's analysis of the density", "program": "our DFT code", "known_error": "In our tests on over 100 crystals, our DFT code's and VASP's mean charges of an element differed by 0.01 e in the median, and by about 0.3 e at most, in perchlorates, where our DFT code's match a calculation with all the electrons."}, "notes": ["Sites are numbered by element in the order of the structure's list, and are given only where an element's atoms differ by 0.05 e or more.", "A Bader charge is not an oxidation state: in a salt it's usually smaller, and in an alloy it also counts how the atoms share the space.", "Our own script averages the atoms' charges, and gives any maximum of the density on a bond between two like atoms of a non-metal or metalloid to those atoms.", "Electrons between the atoms, as in an electride, count as an atom's unless the density has a maximum there.", "The values leave out spin–orbit coupling."], "values": {"mean_charges_e": {"Hf": 2.0, "Pd": 0.12, "Pt": -0.51}, "charges_of_unlike_sites_e": {"Pt1": -0.66, "Pt2": -0.14, "Pt3": -0.61, "Pt4": -0.63, "Pt5": -0.39}, "mean_basin_volumes_Å3": {"Hf": 11.2, "Pd": 14.3, "Pt": 17.2}}, "structure": {"cell": {"a": 3.984, "c": 15.996}, "sites": [["Hf", "1a", 0, 0, 0], ["Hf", "2g", 0, 0, 0.2554], ["Pd", "1b", 0, 0, 0.5], ["Pt", "1c", 0.5, 0.5, 0], ["Pt", "1d", 0.5, 0.5, 0.5], ["Pt", "2h", 0.5, 0.5, 0.2495], ["Pt", "4i", 0, 0.5, 0.1251], ["Pt", "4i", 0, 0.5, 0.3744]], "relaxed_in": "r²SCAN", "starting_structure": "a guess, made by putting other elements into another crystal's structure, and relaxing or resizing it with learned potentials"}, "ground_state": {"method": "r²SCAN", "program": "our DFT code", "energy_above_hull_meV_per_atom": 3, "magnetic_order": "none"}, "run_times": {"this_property": ["Our DFT code, r²SCAN single point with Bader charges (16 atoms, 864 k-points): 50 s on 16 vCPUs (Intel Xeon)."]}}